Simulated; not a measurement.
{"film": "amorphous In–Ga oxide (In:Ga = 3:1)", "defect": "an oxygen vacancy", "series": "Oxygen vacancies in amorphous In–Ga oxide (In:Ga = 3:1), from site to site", "method": "Plane-wave PAW DFT in our DFT code, at the one k-point (¼, ¼, ¼) and at the film's own fixed lattice. r²SCAN found the structures, with the middle of a smooth cutoff at 330 eV in the searches and then at 540 eV. HSE06, DD-PBE0 and HISS are single points at those structures, at 510 eV. DD-PBE0 has 1/ε∞ = 0.255 of exact exchange, by the film's calculated ε∞, and HISS is a double range-separated hybrid. An even number of electrons was relaxed without spin, and then tested for a lower magnetic state in r²SCAN, but in the hybrids only at saddles with a narrow gap. \"HSE06, relaxed\" is no single point, but has each structure converged again in HSE06. At each charge DFT relaxed starting structures about the site, and for a full shell that stayed there a learned potential proposed more. The lowest form at the site was taken, which needn't be the lowest in the cell. Where hops were searched, it then settled, step by step, into any lower minimum that it reaches with its electrons kept, either over less than 0.2 eV or, if that minimum is no hop away, by a way no higher than its lowest hop. Values are for the settled form unless they say otherwise. A vacancy lies at that O site of the perfect film which is left over when all O are matched to those by the least movement, so it can move while trapped electrons stay on some of the same metals. An ionised one often settles at another site, and its main level then includes that move. Annealing, which wasn't done, would let an ionised one find lower sites and the glass close up further about it, and so raise its levels. A hop moves an O or H by over 1.5 Å to another site, or changes what an H is bonded to. It keeps any trapped electrons at every minimum and saddle on its way, and in r²SCAN has a barrier back of at least 0.15 eV. Its barrier is r²SCAN's highest saddle over the start, with no zero-point energy or correction for images. Where it has several, those within 0.1 eV of that one were tested too, and some lower ones, as where its prefactor is large. Its rate adds the waiting time over any of them that lengthens the wait by a quarter or more in some method. An untested one may still be the slowest. A rate is along that one way, and counts no time in any minimum but the start. A hop's end may fall further. A single hop may be undone, so these aren't the activation energies of diffusion. Climbing-image nudged elastic bands (NEBs) ran towards the likeliest neighbouring minima. A saddle was sought at each hump, and any that converged was relaxed down both sides, until saddles, or NEBs with no hump, joined the two ends, or a few rounds had run. The lowest hops found are given, with each sort of end in turn. Rates are from harmonic transition-state theory with quantum modes and no thermal expansion, times Skodje and Truhlar's tunnelling factor for a parabolic barrier. A prefactor is one saddle's rate divided by exp(−barrier/kT), so it includes the zero-point energy, which the barrier leaves out. Every method's rate has r²SCAN's prefactor, in which any other mode within 15 cm⁻¹ of zero counts as 15. The modes are the whole cell's, at the lower cutoff. Structures and charges are r²SCAN's. In, Ga and Zn count as bonded to O within 2.65, 2.35 and 2.5 Å, and to H within 2.45, 2.2 and 2.25. A bond to O is broken or made if it passes that by 0.15 Å on both sides. Coordinates are in Å from the O, the vacant site, the H or the middle of two H.", "film's_making": "The film is modelled by 8 cubic, periodic and stoichiometric cells of 180 atoms, with no surface and no hydrogen of their own. A learned potential cooled each from a melt, at 10 K/ps from 1,900 to 700 K, at no pressure. r²SCAN relaxed the cells to zero pressure, though a cube keeps a shear stress of about 1 GPa, and aged them: it put a vacancy (neutral, and +2) or a proton at each O, or a hydride beside each metal atom, relaxed, undid that and relaxed again, and kept any form that was over 0.04 eV lower with no O–O or metal–metal bond. A wider search can still find lower ones. A sputtered or ALD film isn't made so, and its structure may differ.", "known_errors": "At 34 sites r²SCAN's search was repeated with twice the effort and another seed. Of their 50 lowest barriers, 37 stayed within 0.05 eV. The rest moved by a median of 24%, and three several-fold, mostly as the defect began in another form. At the full cutoff and with opposite finite differences, 12 hops' r²SCAN prefactors moved by 0.08 of a decade (root mean square; 20%), but the harmonic approximation itself wasn't tested. Converged again in cells eight times as large, in r²SCAN at the lower cutoff, 61 barriers moved by 0.10 eV (root mean square; 12% of their mean), and most where the defect rearranges the film widely. Nine more had saddles whose filled level lay over r²SCAN's conduction edge or within 0.3 eV of it, and at least four of those ionised. Even with their electrons kept at the defect, the nine fell by 25% on average (17% in HSE06 at those structures), and two by over 75%. At the same structures, 31 r²SCAN barriers differed in VASP by 0.05 eV (root mean square; 6%). Against the RPA at the same structures, 36 barriers of defects with H were on average 12% lower in r²SCAN, and 7 to 8% in HSE06 and DD-PBE0, while HISS's scattered by 12%. For 24 of bare vacancies, the root mean square difference was 5% in HSE06 and DD-PBE0, 10% in r²SCAN and 14% in HISS. ", "lab_check": "We found no measured barrier or rate that is known to be this defect's, so these values are unchecked. Models of films' anneals and transistors' drift that were built on like calculations have missed their tests against measurements.", "cell": {"atoms": "In54 Ga18 O108", "side_Å": 13.26, "film's_density_g/cm³": 6.51}, "site": "cell 7, site 149 (In2Ga2), an O that was chosen at random, apart from its cell's others", "charges": [{"charge": "+2", "start": {"vacant_O_site_in_the_perfect_film": {"its_metals_(and_how_many_O_each_has)": "Ga at 1.84 Å (4 O), Ga at 1.98 Å (5 O), In at 2.24 Å (6 O), In at 2.43 Å (6 O)", "Bader_charge_e": -1.31, "electron's_potential_energy_over_the_mean_at_O_eV": -0.29}}, "search": "13 relaxations at neighbouring places, 33 NEBs and 35 saddles", "hops": [{"hop": "the vacancy moves", "saddles_on_the_way": 4, "at_the_highest": "a rearrangement on the way", "film's_change": {"furthest_move": "O by 2.08 Å", "move_over_0.5_Å": "16 O, 8 In and 3 Ga", "bonds_broken": "9 In–O and 4 Ga–O", "bonds_made": "10 In–O and 4 Ga–O"}, "saddle": {"its_unstable_mode_moves_most": "Ga", "moving_O's_metals": "In at 2.15 Å (5 O), In at 2.18 Å (5 O), In at 2.25 Å (6 O)", "atoms_within_3.5_Å_of_the_moving_O_xyz": "O 0.00 0.00 0.00; In -2.09 -0.42 0.32; In 0.44 2.09 -0.44; In 1.21 -0.08 1.89; Ga 0.08 -1.85 -1.82; O 1.36 2.06 1.51; O 0.14 -2.97 -0.31; O -2.61 0.40 -1.50; O 3.12 -0.12 0.51; O -1.85 -2.00 1.69; O 1.76 -1.39 -2.36; Ga -0.18 -2.88 1.54; O 2.29 1.88 -1.58; O -2.73 0.70 1.95; O -0.32 0.07 3.44", "imaginary_wavenumber_cm⁻¹": 109}, "end": {"metals_about_the_emptied_site": "InGa2"}, "end_over_the_start_eV": {"r²SCAN": 0.17, "HSE06": -0.08, "DD-PBE0": -0.1, "HISS": -0.53, "HSE06, relaxed": -0.05}, "barrier_eV": {"r²SCAN": 0.57, "HSE06": 0.42, "DD-PBE0": 0.42, "HISS": 0.21, "HSE06, relaxed": 0.44}, "barrier's_range_across_methods": {"eV": 0.36, "percent_of_their_mean": 87}, "zero-point_change_eV": 0.03, "other_saddles_that_slow_it": [{"over_r²SCAN's_highest_eV": {"r²SCAN": -0.03, "HSE06": -0.1, "DD-PBE0": -0.12, "HISS": -0.28}, "imaginary_wavenumber_cm⁻¹": 98, "zero-point_change_eV": 0.09, "prefactor_THz": {"100 °C": 0.026, "250 °C": 0.042, "400 °C": 0.052}}], "rates": {"100 °C": {"prefactor_THz": 2.5, "log10_of_the_rate_per_second": {"r²SCAN": 3.2, "HSE06": 6.0, "DD-PBE0": 6.3, "HISS": 9.6, "HSE06, relaxed": 5.8}, "range_in_decades": 6.4}, "250 °C": {"prefactor_THz": 3.2, "log10_of_the_rate_per_second": {"r²SCAN": 5.5, "HSE06": 7.5, "DD-PBE0": 7.7, "HISS": 10.4, "HSE06, relaxed": 7.4}, "range_in_decades": 5.0}, "400 °C": {"prefactor_THz": 3.6, "log10_of_the_rate_per_second": {"r²SCAN": 6.7, "HSE06": 8.3, "DD-PBE0": 8.4, "HISS": 10.8, "HSE06, relaxed": 8.2}, "range_in_decades": 4.1}}, "notes": ["Its rates count the other saddle given too, while the barrier and the prefactor beside them are those of r²SCAN's highest alone. A height over it is from single points at both saddles, as the search left them, with spin tested only at a narrow gap. Relaxed HSE06 takes HSE06's."]}, {"hop": "the vacancy moves", "saddles_on_the_way": 6, "film's_change": {"furthest_move": "O by 2.65 Å", "move_over_0.5_Å": "13 O, 2 In and 1 Ga", "bonds_broken": "9 In–O and 4 Ga–O", "bonds_made": "9 In–O and 4 Ga–O"}, "saddle": {"its_unstable_mode_moves_most": "O", "moving_O's_metals": "Ga at 1.98 Å (5 O), In at 2.13 Å (5 O), Ga at 2.25 Å (5 O), In at 2.35 Å (6 O)", "atoms_within_3.5_Å_of_the_moving_O_xyz": "O 0.00 0.00 0.00; Ga -0.46 1.76 -0.76; In 1.88 -0.73 -0.67; Ga -0.97 0.48 1.98; In -0.79 -2.11 -0.66; O -2.14 1.05 0.38; O 1.07 -2.55 0.29; O 1.14 2.17 -1.69; O 0.56 1.17 2.84; O 0.77 -2.02 -2.30; O 3.08 0.42 0.61; O -2.59 -1.33 -1.37; O -1.68 1.87 -2.19; O -0.50 3.28 0.68; O -1.09 -1.06 3.05; Ga -3.40 -0.20 -0.20", "imaginary_wavenumber_cm⁻¹": 45}, "end": {"metals_about_the_emptied_site": "In3Ga"}, "end_over_the_start_eV": {"r²SCAN": -0.36, "HSE06": -0.46, "DD-PBE0": -0.48, "HISS": -0.74, "HSE06, relaxed": -0.44}, "barrier_eV": {"r²SCAN": 0.61, "HSE06": 0.54, "DD-PBE0": 0.53, "HISS": 0.41, "HSE06, relaxed": 0.58}, "barrier's_range_across_methods": {"eV": 0.19, "percent_of_their_mean": 36}, "zero-point_change_eV": 0.01, "other_saddles_that_slow_it": [{"over_r²SCAN's_highest_eV": {"r²SCAN": -0.2, "HSE06": -0.33, "DD-PBE0": -0.33, "HISS": -0.5}, "imaginary_wavenumber_cm⁻¹": 57, "zero-point_change_eV": 0.07, "prefactor_THz": {"100 °C": 0.044, "250 °C": 0.064, "400 °C": 0.076}}], "rates": {"100 °C": {"prefactor_THz": 0.89, "log10_of_the_rate_per_second": {"r²SCAN": 3.7, "HSE06": 4.6, "DD-PBE0": 4.7, "HISS": 6.4, "HSE06, relaxed": 4.1}, "range_in_decades": 2.6}, "250 °C": {"prefactor_THz": 0.99, "log10_of_the_rate_per_second": {"r²SCAN": 6.1, "HSE06": 6.8, "DD-PBE0": 6.8, "HISS": 8.0, "HSE06, relaxed": 6.4}, "range_in_decades": 1.9}, "400 °C": {"prefactor_THz": 1.0, "log10_of_the_rate_per_second": {"r²SCAN": 7.3, "HSE06": 7.9, "DD-PBE0": 8.0, "HISS": 8.9, "HSE06, relaxed": 7.6}, "range_in_decades": 1.6}}, "notes": ["Its rates count the other saddle given too, while the barrier and the prefactor beside them are those of r²SCAN's highest alone. A height over it is from single points at both saddles, as the search left them, with spin tested only at a narrow gap. Relaxed HSE06 takes HSE06's."]}, {"hop": "the vacancy moves", "saddles_on_the_way": 2, "film's_change": {"furthest_move": "O by 2.50 Å", "move_over_0.5_Å": "15 O, 3 Ga and 7 In", "bonds_broken": "10 In–O and 2 Ga–O", "bonds_made": "10 In–O and 3 Ga–O"}, "saddle": {"its_unstable_mode_moves_most": "O", "moving_O's_metals": "Ga at 1.89 Å (4 O), In at 2.03 Å (5 O), In at 2.15 Å (5 O)", "atoms_within_3.5_Å_of_the_moving_O_xyz": "O 0.00 0.00 0.00; Ga 1.43 -1.14 -0.49; In -0.15 0.47 1.97; In -1.27 -0.18 -1.73; O 0.52 -1.20 -2.10; O 1.89 0.91 1.76; O -2.15 -1.33 1.26; O -2.77 0.92 -0.74; O 1.81 -2.25 1.12; O -0.48 2.95 1.59; O 3.20 -0.80 -0.95; O -0.77 1.34 -3.07; In -2.25 2.61 0.44; O -0.11 -1.27 3.23; Ga -1.70 -3.02 0.44", "imaginary_wavenumber_cm⁻¹": 46}, "end": {"metals_about_the_emptied_site": "In2Ga"}, "end_over_the_start_eV": {"r²SCAN": -0.69, "HSE06": -0.86, "DD-PBE0": -0.88, "HISS": -1.18, "HSE06, relaxed": -0.83}, "barrier_eV": {"r²SCAN": 0.66, "HSE06": 0.38, "DD-PBE0": 0.37, "HISS": 0.08, "HSE06, relaxed": 0.39}, "barrier's_range_across_methods": {"eV": 0.58, "percent_of_their_mean": 154}, "zero-point_change_eV": 0.09, "other_saddles_that_slow_it": [{"over_r²SCAN's_highest_eV": {"r²SCAN": -0.29, "HSE06": -0.03, "DD-PBE0": -0.02, "HISS": 0.22}, "imaginary_wavenumber_cm⁻¹": 53, "zero-point_change_eV": 0.01, "prefactor_THz": {"100 °C": 3.6, "250 °C": 4.0, "400 °C": 4.2}}], "rates": {"100 °C": {"prefactor_THz": 0.088, "log10_of_the_rate_per_second": {"r²SCAN": 2.0, "HSE06": 5.8, "DD-PBE0": 5.9, "HISS": 8.4, "HSE06, relaxed": 5.6}, "range_in_decades": 6.4}, "250 °C": {"prefactor_THz": 0.14, "log10_of_the_rate_per_second": {"r²SCAN": 4.8, "HSE06": 7.5, "DD-PBE0": 7.6, "HISS": 9.6, "HSE06, relaxed": 7.3}, "range_in_decades": 4.8}, "400 °C": {"prefactor_THz": 0.17, "log10_of_the_rate_per_second": {"r²SCAN": 6.3, "HSE06": 8.4, "DD-PBE0": 8.4, "HISS": 10.2, "HSE06, relaxed": 8.3}, "range_in_decades": 3.9}}, "notes": ["Its rates count the other saddle given too, while the barrier and the prefactor beside them are those of r²SCAN's highest alone. A height over it is from single points at both saddles, as the search left them, with spin tested only at a narrow gap. Relaxed HSE06 takes HSE06's."]}]}, {"charge": "0", "start": {"vacant_O_site_in_the_perfect_film": {"its_metals_(and_how_many_O_each_has)": "Ga at 1.84 Å (4 O), Ga at 1.98 Å (5 O), In at 2.24 Å (6 O), In at 2.43 Å (6 O)", "Bader_charge_e": -1.31, "electron's_potential_energy_over_the_mean_at_O_eV": -0.29}, "trapped_electrons": {"of_the_highest_filled_level": "Ga with 3 O has 24% (and gains 0.68 e), In with 5 O has 5% (and gains 0.19 e)", "closest_of_those_metals": "Ga–In at 3.35 Å, against 3.59 in the perfect film"}}, "search": "14 relaxations at neighbouring places, 13 NEBs and 18 saddles", "ionising": "It can give electrons to the conduction band. In r²SCAN the lowest such way found has its top 0.00 eV over the start. That is only an upper bound, and has no rate, since the band lies well over its true edge at this k-point.", "hops": "None with a converged saddle and its electrons trapped all the way was found within about 3.5 eV, which doesn't show that there is none."}], "note_on_the_runs": "A run of rough relaxations has up to four, with the time of all and the steps of the longest.", "run_times": ["rough r²SCAN relaxations of a search, in our DFT code, 8 runs (179 atoms): 86 to 380 s each on 8 vCPUs (AMD EPYC, Intel Xeon).", "rough r²SCAN bands, with their saddles and descents, in our DFT code, 46 runs (179 atoms): 169 to 1,683 s each on 8 vCPUs (AMD EPYC, Intel Xeon).", "r²SCAN saddle search and single point, in our DFT code, 3 runs (179 atoms): 314 to 444 s each on 8 vCPUs (AMD EPYC, Intel Xeon).", "single points in HSE06, DD-PBE0, HISS, with the search for lower states, in our DFT code, 5 runs (179 atoms): 45 to 112 s each on one H100.", "HSE06 saddle search and single point, in our DFT code, 3 runs (179 atoms): 39 to 68 s each on one H100.", "r²SCAN relaxation and single point, in our DFT code, 4 runs (179 atoms): 236 to 643 s each on 8 vCPUs (AMD EPYC, Intel Xeon).", "HSE06 relaxation and single point, in our DFT code, 3 runs (179 atoms): 23 to 26 s each on one H100.", "the whole cell's rough r²SCAN force constants, by finite differences, in our DFT code, 4 runs (179 atoms): 13,723 to 28,265 s each on 4 vCPUs (AMD EPYC, Intel Xeon).", "single points in HSE06, DD-PBE0, HISS, with the search for lower states, in our DFT code (179 atoms): 1,200 s on 16 vCPUs (Intel Xeon).", "the whole cell's rough r²SCAN force constants, by finite differences, in our DFT code, 6 runs (179 atoms): 188 to 231 s each on one H100.", "single points in r²SCAN, HSE06, DD-PBE0, HISS, with the search for lower states, in our DFT code, 9 runs (179 atoms): 40 to 58 s each on one H100."]}